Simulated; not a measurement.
{"property": "local vibrational modes of a defect", "host": "α-Al₂O₃", "formula": "Al2O3", "defect": "C on a site of Al paired with La on a site of Al", "symbol": "C_Al–La_Al", "charge": "-2", "space_group_of_the_host": "R-3c", "series": ["Local modes of C on a site of Al paired with another defect, in α-Al₂O₃", "Local modes of C_Al–La_Al in α-Al₂O₃, by charge", "Local modes of C_Al–La_Al(-2) across hosts"], "method": "Every value is calculated by DFT, and not measured, in the plane-wave PAW program VASP 6.6.1, and is in the meta-GGA r²SCAN unless it's under another method's name. The cell has 80 sites, on the lattice of r²SCAN in our DFT code, with one mean-value k-point, a cutoff of 500 eV and the PAW files Al, C_GW_new, La_GW and O_GW_new. Its charge has a uniform background, and its forces no correction for that. Each run began with a rough one in PBEsol, from neutral atoms, whose mismatch in charge can set off a BRMIX warning there. The form and spin that it starts from were the lowest at this charge in HSE06, in a search of many sites, shapes and spins in our DFT code, on an earlier build, in which this charge is stable for some Fermi levels. That leaves out states whose carrier spreads into the host's bands. Such a search misses a lower form in about 4% of cases. r²SCAN relaxed that start, and moved the light atom (C#1) by ±0.02 Å along three axes. The other force constants began as the perfect supercell's in r²SCAN, with guessed springs for new bonds. Those that a local mode needs were then calculated, by further moves along it, until at least 95% of it lay along calculated moves. That analysis is by our own code. To compare methods, the screened hybrid HSE06 and the GGAs PBEsol and RPBE were each set to relax the defect in that cell, and to move it there along the highest of those modes, up to three (only the highest of a degenerate set), allowing for a small change in their shape. All keep that one lattice. Each method's own would change its values. There is no dispersion term, spin–orbit coupling, temperature or zero-point expansion of the lattice.", "lab_check": "For modes of heavier atoms, r²SCAN passed a check against 45 measured lines in semiconductors, with none in an oxide. It found no mode for one. Its harmonic values of the rest were 2.0% off on average and 9% at worst, and its changes between defects in one host were 8% off, with the right sign in 269 of the 270 that were over 3%. HSE06 was about 2% off, and PBEsol and RPBE 3 to 4% too low. Over both H and heavier atoms, 45 isotope shifts were 4.6% off. Most of the measured lines were read in abstracts, reviews and tables, and no mode in a gap of the host's bands was among them.", "known_error": "In 95 defects in oxides, nitrides and other crystals with wide gaps, a cell of about twice this size changed local modes by 0.5% on average and 2.6% at most, but for one that relaxed otherwise. A 2×2×2 k-mesh changed those of about 120 defects by 0.2% on average and 3% at most. Harder PAW files at 950 eV changed 115 defects' modes by 0.5% on average and 7% at most. Moving every atom changed three defects' by at most 0.2%. A mode near a band's edge can count as local in one cell and not in another, and one can be missed if it's weakly localised, above all in a gap, or if it lies mostly on a displaced neighbour. Under 1,000 cm⁻¹ HSE06's values, which come from its forces, are now and then rough. ", "definitions": "A local mode here lies outside the perfect crystal's phonon bands (over 1% above their top, or in a gap and 2.5% clear of them), and has at least 30% of its kinetic energy on the light atoms and their neighbours. The defect's other atoms may have modes of their own, which are given apart, and only where they were calculated and lie over 2% above the bands. The point group is that of the atoms within about 3 Å of the defect, to 0.05 Å. Modes that it makes degenerate are given as one, at their mean, since the cell's shape and its k-points can split them, and can lower the point group too. Wavenumbers are harmonic unless they're called anharmonic, and are for each element's commonest isotope. Whether a mode shows in infrared absorption or Raman scattering isn't calculated. A light atom's force constants and own wavenumbers are with every other atom held, along its three principal axes, and aren't lines of a spectrum. Its quartiles are those of the wavenumbers among which its kinetic energy along that axis is shared once all atoms move. Inside the host's bands these are rough, since they rest mostly on the perfect crystal's force constants, and are no sharp lines. A small v is a vacancy.", "structure_in_r²SCAN": {"shape": "One C lies between the sites, with 2 O at 1.41 to 1.45 Å, 1 Al at 2.12 Å and 1 La at 2.79 Å. One La lies 0.67 Å from a 6-fold site of Al, with 10 O at 2.12 to 3.07 Å and 1 C at 2.79 Å. A 6-fold site of Al is empty, 1.35 Å from the C and 2.79 Å from the La. Those two atoms are 2.79 Å apart.", "point_group": "C1", "atoms_Å": {"C#1": "0.000 0.000 0.000", "O#2": "0.900 1.001 0.422", "O#3": "0.512 -1.299 0.383", "Al#4": "-0.308 0.169 -2.087", "La#5": "-0.384 2.754 0.265"}, "largest_force_left_eV/Å": 0.006}, "electrons_in_r²SCAN": {"net_spin_μB": 1, "moments_in_the_atoms'_spheres_μB": {"C#1": 0.52}, "least_gap_within_one_spin_at_the_k_point_eV": 3.49, "energies_of_other_net_spins_above_it_unrelaxed_eV": {"3 μB": 5.81}}, "top_of_the_host's_phonon_bands_in_r²SCAN": "877 cm⁻¹, from the force constants of a perfect cell of 190 sites. Those lack the long-range field of the longest longitudinal optical waves, which may lie higher, or in a gap. Without that field a gap among the optical bands can also close, and a mode in it then isn't listed.", "local_modes": [{"r²SCAN_wavenumber_cm⁻¹": 1056, "degeneracy": 1, "lies": "20% above the host's phonon bands", "shares_of_its_kinetic_energy": {"C#1": 0.53, "O#2": 0.33, "O#3": 0.08}, "moves_for_a_longest_of_1": {"C#1": "-0.81 -0.14 -0.56", "O#2": "0.57 0.24 0.29", "O#3": "0.22 -0.21 0.13", "Al#4": "-0.02 -0.02 0.07"}, "changes_of_bonds_with_those_moves": {"C#1–O#2": 1.41, "C#1–O#3": 0.61, "C#1–Al#4": -0.73}, "direction_of_C#1's_move": "56° from the c axis", "isotopes_in_r²SCAN": [{"change": "¹³C in place of ¹²C at C#1", "wavenumber_cm⁻¹": 1035, "shift_cm⁻¹": -21.3}, {"change": "¹⁸O in place of ¹⁶O at O#2", "wavenumber_cm⁻¹": 1037, "shift_cm⁻¹": -18.6}], "by_method_cm⁻¹": {"r²SCAN": 1056, "HSE06": 1101, "PBEsol": 1045, "RPBE": 1035}, "methods'_range_as_%_of_their_mean": 6.2}, {"r²SCAN_wavenumber_cm⁻¹": 947, "degeneracy": 1, "lies": "8% above the host's phonon bands", "motion": "It mainly stretches O#3–C#1.", "shares_of_its_kinetic_energy": {"C#1": 0.42, "O#3": 0.24, "O#2": 0.05}, "moves_for_a_longest_of_1": {"C#1": "-0.15 0.96 -0.22", "O#2": "-0.28 -0.04 -0.07", "O#3": "0.21 -0.58 0.22", "Al#4": "0.01 0.04 0.04"}, "changes_of_bonds_with_those_moves": {"C#1–O#2": -0.75, "C#1–O#3": 1.63, "C#1–Al#4": -0.35, "C#1–La#5": -0.97}, "direction_of_C#1's_move": "77° from the c axis", "isotopes_in_r²SCAN": [{"change": "¹³C in place of ¹²C at C#1", "wavenumber_cm⁻¹": 933, "shift_cm⁻¹": -14.5}, {"change": "¹⁸O in place of ¹⁶O at O#3", "wavenumber_cm⁻¹": 934, "shift_cm⁻¹": -12.7}], "by_method_cm⁻¹": {"r²SCAN": 947, "HSE06": 1008, "PBEsol": 943, "RPBE": 935}, "methods'_range_as_%_of_their_mean": 7.6}], "light_atoms_in_r²SCAN": [{"atom": "C#1", "neighbours_Å": {"O#2": 1.411, "O#3": 1.448, "Al#4": 2.116, "La#5": 2.793}, "principal_axes": [{"axis": "0.85 0.02 0.53", "force_constant_eV/Å²": 32.5, "own_wavenumber_cm⁻¹": 858, "quartiles_cm⁻¹": [550, 1060, 1060]}, {"axis": "-0.04 -0.99 0.11", "force_constant_eV/Å²": 25.2, "own_wavenumber_cm⁻¹": 756, "quartiles_cm⁻¹": [440, 830, 950]}, {"axis": "0.53 -0.11 -0.84", "force_constant_eV/Å²": 14.2, "own_wavenumber_cm⁻¹": 566, "quartiles_cm⁻¹": [400, 620, 660]}]}], "bonds_by_method_Å": {"mean from C#1 to O#2 and O#3": {"r²SCAN": 1.429, "HSE06": 1.412, "PBEsol": 1.422, "RPBE": 1.431}}, "host_crystal": {"primitive_cell_Å": ["-4.7596 0.0000 0.0000", "2.3798 -4.1219 0.0000", "-2.3798 1.3740 4.3321"], "supercell_matrices": {"80 sites": [[-2, -2, 0], [-2, 0, 0], [0, 0, -2]]}}, "run_times": ["r²SCAN relaxation, force constants and local modes, in VASP, in the small cell (80 atoms): 3,316 s on 16 vCPUs (AMD EPYC).", "HSE06 relaxation and displacements, in VASP, in the small cell (80 atoms): 3,851 s on 32 vCPUs (AMD EPYC).", "PBEsol relaxation and displacements, in VASP, in the small cell (80 atoms): 591 s on 16 vCPUs (Intel Xeon).", "RPBE relaxation and displacements, in VASP, in the small cell (80 atoms): 927 s on 16 vCPUs (Intel Xeon).", "r²SCAN single point at another spin, in VASP, in the small cell (80 atoms): 241 s on 16 vCPUs (AMD EPYC)."]}